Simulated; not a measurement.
{"property": "energy of a planar fault in a random alloy", "host": "Ru", "host_structure": "hcp", "alloy": "none", "fault": "midpoint of the slip by 1/3[1 -1 0 0] on (0 0 0 1)", "series": ["The midpoint of the slip by 1/3[1 -1 0 0] on (0 0 0 1) in hcp Ru(1−x)Mo(x)", "The midpoint of the slip by 1/3[1 -1 0 0] on (0 0 0 1) in hcp Ru(1−x)W(x)"], "definition": "The energy is the excess over the same cell before it slips, for each unit of area. The midpoint lies at or near the top of the slip's barrier. This is a pure end of the alloys' series, in their cell and settings, which are less converged than those of a pure crystal's own record.", "method": "r²SCAN, with plane waves and PAW, in a leaning periodic cell of 72 atoms with no vacuum, and one fault in its 13 Å. Its volume and c/a and atoms were relaxed. After each slip the atoms and the cell's height relaxed again, with each atomic plane's centre held sideways. The plane waves faded out smoothly about a cutoff of 450 eV, with Gaussian smearing of 0.2 eV, and energies are taken to zero width. It was relaxed on 3×3×2 k-points, and its energy is on 6×6×4. The DFT code's search for lower electronic states ran on each final structure, on the coarser mesh, and included magnetic ones. PBEsol and RPBE repeated it as single points on r²SCAN's structures, at 360 and 360 eV. The structures were scaled by 0.996 for PBEsol and 1.011 for RPBE, which brings the pure host to that functional's own volume. There is no spin–orbit coupling, and no vibration or temperature.", "known_errors": "The energy of slip hasn't been checked against measurements. Denser k-meshes moved three metallic alloys' energies by about 2 mJ/m² or less, which is up to a third of a small one. Six pure metals in this short cell were within 3 mJ/m² of their own records, which is 16% for Ag. Dilute cells from different seeds can be alike, and then understate the error. ", "fault_energy_mJ_per_m2": {"r2SCAN": 975, "PBEsol": 999, "RPBE": 872}, "agreement": "The methods agree on the sign. They span 127, or 13% of their mean size.", "at_the_fault_r2SCAN": {"on_the_coarser_mesh_mJ_per_m2": 991, "expansion_along_the_normal_ang": 0.1, "bonds_across_a_plane": {"Ru–Ru": {"count": 24.0, "mean_ang": 2.673}}}, "before_the_slip_r2SCAN": {"a_ang": 2.702, "c_ang": 4.269, "a_over_the_host's": 0.9993, "bonds_in_the_cell": {"Ru–Ru": {"count": 432.0, "mean_ang": 2.673}}, "mean_bader_charges_e": {"Ru": 0.0}, "cell_ang": [[8.107, -4.681, 0.0], [0.0, 9.361, 0.0], [0.0, 0.0, 12.807]], "atoms_ang": ["Ru 1.351 0.780 1.067", "Ru 2.702 3.120 1.067", "Ru 4.054 0.780 1.067", "Ru 5.405 3.120 1.067", "Ru 6.756 0.780 1.067", "Ru 0.000 7.801 1.067", "Ru 1.351 5.461 1.067", "Ru 2.702 -1.560 1.067", "Ru 4.054 5.461 1.067", "Ru 5.405 -1.560 1.067", "Ru 6.756 -3.901 1.067", "Ru 0.000 3.120 1.067", "Ru 2.702 1.560 3.202", "Ru 4.054 3.901 3.202", "Ru 5.405 1.560 3.202", "Ru 6.756 3.901 3.202", "Ru 0.000 6.241 3.202", "Ru 1.351 -0.780 3.202", "Ru 2.702 6.241 3.202", "Ru 4.054 -0.780 3.202", "Ru 5.405 -3.120 3.202", "Ru 6.756 -0.780 3.202", "Ru 0.000 1.560 3.202", "Ru 1.351 3.901 3.202", "Ru 1.351 0.780 5.336", "Ru 2.702 3.120 5.336", "Ru 4.054 0.780 5.336", "Ru 5.405 3.120 5.336", "Ru 6.756 0.780 5.336", "Ru 0.000 7.801 5.336", "Ru 1.351 5.461 5.336", "Ru 2.702 -1.560 5.336", "Ru 4.054 5.461 5.336", "Ru 5.405 -1.560 5.336", "Ru 6.756 -3.901 5.336", "Ru 0.000 3.120 5.336", "Ru 2.702 1.560 7.471", "Ru 4.054 3.901 7.471", "Ru 5.405 1.560 7.471", "Ru 6.756 3.901 7.471", "Ru 0.000 6.241 7.471", "Ru 1.351 -0.780 7.471", "Ru 2.702 6.241 7.471", "Ru 4.054 -0.780 7.471", "Ru 5.405 -3.120 7.471", "Ru 6.756 -0.780 7.471", "Ru 0.000 1.560 7.471", "Ru 1.351 3.901 7.471", "Ru 1.351 0.780 9.605", "Ru 2.702 3.120 9.605", "Ru 4.054 0.780 9.605", "Ru 5.405 3.120 9.605", "Ru 6.756 0.780 9.605", "Ru 0.000 7.801 9.605", "Ru 1.351 5.461 9.605", "Ru 2.702 -1.560 9.605", "Ru 4.054 5.461 9.605", "Ru 5.405 -1.560 9.605", "Ru 6.756 -3.901 9.605", "Ru 0.000 3.120 9.605", "Ru 2.702 1.560 11.740", "Ru 4.054 3.901 11.740", "Ru 5.405 1.560 11.740", "Ru 6.756 3.901 11.740", "Ru 0.000 6.241 11.740", "Ru 1.351 -0.780 11.740", "Ru 2.702 6.241 11.740", "Ru 4.054 -0.780 11.740", "Ru 5.405 -3.120 11.740", "Ru 6.756 -0.780 11.740", "Ru 0.000 1.560 11.740", "Ru 1.351 3.901 11.740"]}, "run_times": ["r²SCAN relaxation of the perfect crystal, in the DFT code (2 atoms): 19 s on 8 vCPUs (AMD EPYC).", "r²SCAN relaxation and single point of the perfect alloy, in the DFT code (72 atoms): 362 s on 16 vCPUs (AMD EPYC).", "r²SCAN relaxation and single point of the alloy, slipped on one plane, in the DFT code (72 atoms): 434 s on 16 vCPUs (AMD EPYC).", "PBEsol search for the perfect crystal's volume, in the DFT code (2 atoms): 7 s on 8 vCPUs (AMD EPYC).", "PBEsol single points on r²SCAN's structures, in the DFT code, 2 runs (72 atoms): 46 to 128 s each on 16 vCPUs (AMD EPYC).", "RPBE search for the perfect crystal's volume, in the DFT code (2 atoms): 9 s on 8 vCPUs (AMD EPYC).", "RPBE single points on r²SCAN's structures, in the DFT code, 2 runs (72 atoms): 53 to 139 s each on 16 vCPUs (AMD EPYC)."]}